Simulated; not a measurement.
{"title": "Ordered monolayers of R–PO(OH)₂ (R = phenyl) on bare Al(111)", "method": "Plane-wave PAW DFT in VASP 6.6.1, at 0 K with no vibrations. rev-vdW-DF2 relaxed the structures, and r²SCAN+rVV10, optB88-vdW and BEEF-vdW are single points on those. The three vdW-DFs use VASP's recommended PAW datasets at 500 eV, and r²SCAN+rVV10 harder ones at 600 eV. The single points have real-space projectors, a dipole correction and on a metal a finer mesh of k-points than the relaxations. Smearing is Gaussian, of 0.15 eV on a metal and otherwise 0.03, and energies are extrapolated to none. At each density, rigid molecules with extended chains were packed from random starts, the learned potential PET-MAD-S with D3 relaxed and varied the best of those, and DFT relaxed the lowest few. The free molecule is the lowest of up to four conformers, with its chain extended. Where a layer seemed to lie too high it had a further start, which was built from a like layer with another tail or on a like face, or came from a longer search on the potential.", "known_errors": "This kind of calculation missed our marks against measured monolayers, each of which was compared at its measured density, or else at the one with the lowest energy per molecule. For 33 layers the change of work function was off by 0.5 to 0.6 eV (69 to 87%, by the functional), mostly too negative, which is about as poor as guessing one value. Only 8 of those were measured from a clean face, and there rev-vdW-DF2 was off by 0.4 eV (56%). The tilts of 22 were off by 23° (109%), mostly too large. The thicknesses of 13 were off by 18%, and the densities of 18 by 19%, both mostly too small. The energies are unchecked. A second, harder search of 55 random layers found a packing over 0.1 eV lower for 3 of them, by up to 0.3 eV (16%). It moved their changes of work function, which depend strongly on the packing, by about 0.14 eV (12%) on average, and by up to 1.6 eV. Finer k-points moved 16 layers' energies by at most 0.02 eV (0.3% on average). The layer is a perfect crystal with at most three molecules in its cell, on a flat face. So small a cell can space the heads unevenly, which overstates a layer's crowding. A real layer has disordered chains, domains and pinholes, and may rebuild the face, as thiolates do on Cu, Ag and Au by binding adatoms. The search started from the stated form of the head, with acidic protons free to move, so another form may be lower. No barrier to forming the layer, or to its falling apart, was calculated. The energies leave out the entropy that a gas loses on binding, and any solvent, so they don't by themselves say which density forms. ", "face": {"name": "bare Al(111)", "made": "The slab was cut from the bulk crystal, with 4 atomic layers. The lowest 2 are held at the bulk's places. It keeps the lattice constants of r²SCAN+rVV10, and was relaxed again in each layer's own cell.", "known_error": "This slab is thin: in single points with six more planes, three layers bound 0.05 to 0.14 eV (3 to 4%) more weakly, and their changes of work function were up to 0.1 eV (8%) more negative."}, "molecule": {"formula": "C₆H₇O₃P", "smiles": "OP(=O)(O)c1ccccc1", "R": "phenyl"}, "equation": "R–PO(OH)₂ → RPO₃* + H₂", "notation": "* marks what is on the face, and a negative energy is downhill from the clean face and the gas. A tilt is from the face's normal, and the thickness runs from the clean face's highest atom to each molecule's highest, both other than H, and is averaged over the cell's molecules. The change of work function is that of the vacuum level over the face, against that under the slab.", "layers": [{"molecules_per_nm²": 4.84, "area_per_molecule_Å²": 20.7, "molecules_in_the_cell": 2, "k_points": "5×8", "energy_of_the_equation_per_molecule_eV": {"rev-vdW-DF2": -4.2, "r²SCAN+rVV10": -4.32, "optB88-vdW": -4.8, "BEEF-vdW": -3.87}, "energy_per_area_in_rev-vdW-DF2_eV_per_nm²": -20.3, "change_of_work_function_eV": {"rev-vdW-DF2": -1.79, "r²SCAN+rVV10": -1.88, "optB88-vdW": -1.74, "BEEF-vdW": -1.73}, "work_function_of_the_clean_slab_eV": {"rev-vdW-DF2": 4.26, "r²SCAN+rVV10": 4.17, "optB88-vdW": 4.23, "BEEF-vdW": 4.29}, "tilt_of_each_tail_degrees": [14, 14], "thickness_Å": 8.1, "each_molecule's_bonds_to_the_face_Å": ["O–Al 1.79, O–Al 1.79, O–Al 1.81", "O–Al 1.79, O–Al 1.79, O–Al 1.81"], "packings_relaxed_with_the_potential": 80, "DFT's_other_packings_above_it_eV_per_molecule": [0.71, 0.78], "doubts": ["Some of these results are doubtful; see the notes after them."], "notes_on_the_results": {"doubts": ["The molecules have pulled 2 Al a cell out of the face, so they may go on to etch it."]}}, {"molecules_per_nm²": 4.15, "area_per_molecule_Å²": 24.1, "molecules_in_the_cell": 2, "k_points": "4×9", "energy_of_the_equation_per_molecule_eV": {"rev-vdW-DF2": -3.97, "r²SCAN+rVV10": -4.01, "optB88-vdW": -4.45, "BEEF-vdW": -3.66}, "energy_per_area_in_rev-vdW-DF2_eV_per_nm²": -16.5, "change_of_work_function_eV": {"rev-vdW-DF2": -1.46, "r²SCAN+rVV10": -1.56, "optB88-vdW": -1.42, "BEEF-vdW": -1.37}, "work_function_of_the_clean_slab_eV": {"rev-vdW-DF2": 4.23, "r²SCAN+rVV10": 4.15, "optB88-vdW": 4.21, "BEEF-vdW": 4.27}, "tilt_of_each_tail_degrees": [13, 31], "thickness_Å": 7.2, "each_molecule's_bonds_to_the_face_Å": ["O–Al 1.77, O–Al 1.81, O–Al 1.86", "O–Al 1.79, O–Al 1.85, O–Al 1.87"], "packings_relaxed_with_the_potential": 80, "DFT's_other_packings_above_it_eV_per_molecule": [0.44, 0.44], "doubts": ["Some of these results are doubtful; see the notes after them."], "notes_on_the_results": {"doubts": ["The molecules have pulled 1 Al a cell out of the face, so they may go on to etch it."]}}, {"molecules_per_nm²": 3.63, "area_per_molecule_Å²": 27.6, "molecules_in_the_cell": 1, "k_points": "8×8", "energy_of_the_equation_per_molecule_eV": {"rev-vdW-DF2": -3.52, "r²SCAN+rVV10": -3.64, "optB88-vdW": -3.85, "BEEF-vdW": -3.34}, "energy_per_area_in_rev-vdW-DF2_eV_per_nm²": -12.8, "change_of_work_function_eV": {"rev-vdW-DF2": -1.24, "r²SCAN+rVV10": -1.32, "optB88-vdW": -1.19, "BEEF-vdW": -1.13}, "work_function_of_the_clean_slab_eV": {"rev-vdW-DF2": 4.25, "r²SCAN+rVV10": 4.17, "optB88-vdW": 4.22, "BEEF-vdW": 4.29}, "tilt_of_each_tail_degrees": [2], "thickness_Å": 7.0, "each_molecule's_bonds_to_the_face_Å": ["O–Al 1.85, O–Al 1.86, O–Al 1.86"], "packings_relaxed_with_the_potential": 58, "DFT's_other_packings_above_it_eV_per_molecule": [0.04, 0.05]}], "between_the_densities": {"molecules_per_nm²_with_the_lowest_energy_per_molecule": {"rev-vdW-DF2": 4.84, "r²SCAN+rVV10": 4.84, "optB88-vdW": 4.84, "BEEF-vdW": 4.84}, "one_density_is_within_0.05_eV_of_the_lowest_in_every_method": true, "energy_of_each_added_molecule_eV": {"from 3.63 to 4.15 per nm²": {"rev-vdW-DF2": -7.1, "r²SCAN+rVV10": -6.6, "optB88-vdW": -8.7, "BEEF-vdW": -6.0}, "from 4.15 to 4.84 per nm²": {"rev-vdW-DF2": -5.6, "r²SCAN+rVV10": -6.2, "optB88-vdW": -6.9, "BEEF-vdW": -5.1}}, "note": "An added molecule's energy is a small difference between two layers, which magnifies their errors several times."}, "structure_of_one_layer": {"molecules_per_nm²": 4.15, "cell_Å": [[-9.871, -2.442, 0.0], [0.0, -4.885, 0.0], [0.0, 0.0, 36.0]], "atoms_Å": ["Al -2.82 -3.26 1.00 held", "Al -1.41 -4.07 3.30 held", "Al 0.05 0.02 5.61", "Al -8.47 -3.16 8.13", "Al 0.00 -3.26 1.00 held", "Al -8.46 -6.51 3.30 held", "Al -7.04 -2.50 5.69", "Al -6.16 -1.08 10.23", "Al -1.41 -0.81 1.00 held", "Al 0.00 -1.63 3.30 held", "Al -8.52 -4.85 5.66", "Al -7.08 -5.68 7.81", "Al -7.05 -5.70 1.00 held", "Al -5.64 -1.63 3.30 held", "Al -4.25 -2.51 5.74", "Al -2.98 -3.10 8.38", "Al -8.46 -3.26 1.00 held", "Al -7.05 -4.07 3.30 held", "Al -5.67 -4.88 5.59", "Al -4.26 -5.53 7.79", "Al -5.64 -3.26 1.00 held", "Al -4.23 -4.07 3.30 held", "Al -2.82 -4.89 5.56", "Al -1.43 -0.68 7.87", "Al -4.23 -5.70 1.00 held", "Al -2.82 -1.63 3.30 held", "Al -1.44 -2.49 5.66", "Al -0.17 -3.15 8.38", "O -15.58 -5.17 10.72", "P -14.31 -5.98 11.07", "O -13.10 -5.57 10.22", "O -14.64 -7.48 10.91", "C -13.97 -5.70 12.80", "C -13.13 -4.65 13.21", "C -12.98 -4.38 14.57", "C -13.67 -5.14 15.52", "C -14.51 -6.17 15.12", "C -14.67 -6.46 13.76", "H -12.60 -4.06 12.46", "H -12.31 -3.58 14.89", "H -13.54 -4.92 16.59", "H -15.05 -6.77 15.86", "H -15.32 -7.27 13.43", "O -9.86 -5.35 10.22", "P -8.74 -4.52 10.89", "O -8.37 -3.33 9.96", "O -7.52 -5.40 11.25", "C -9.26 -3.80 12.45", "C -8.64 -4.20 13.64", "C -8.94 -3.54 14.83", "C -9.85 -2.48 14.83", "C -10.48 -2.10 13.65", "C -10.19 -2.76 12.45", "H -7.92 -5.02 13.63", "H -8.45 -3.85 15.76", "H -10.08 -1.95 15.76", "H -11.19 -1.27 13.65", "H -10.65 -2.42 11.52"]}, "run_times": ["rev-vdW-DF2 relaxation of a molecule in VASP, with the learned potential PET-MAD-S choosing the steps, 2 runs (17 atoms): 363 to 450 s each on 32 vCPUs (AMD EPYC, Intel Xeon).", "single points of a molecule in VASP, in rev-vdW-DF2, optB88-vdW, BEEF-vdW (17 atoms): 207 s on 32 vCPUs (Intel Xeon).", "single points of a molecule in VASP, in r²SCAN+rVV10 (17 atoms): 248 s on 32 vCPUs (AMD EPYC).", "rev-vdW-DF2 relaxation of a molecule in VASP, with the learned potential PET-MAD-S choosing the steps (2 atoms): 160 s on 8 vCPUs (AMD EPYC).", "single points of a molecule in VASP, in rev-vdW-DF2, optB88-vdW, BEEF-vdW (2 atoms): 206 s on 8 vCPUs (AMD EPYC).", "single points of a molecule in VASP, in r²SCAN+rVV10 (2 atoms): 183 s on 8 vCPUs (AMD EPYC).", "search over packings with the learned potential PET-MAD-S and D3, 4 runs (54 to 58 atoms): 163 to 287 s each on 32 vCPUs (AMD EPYC, Intel Xeon).", "rev-vdW-DF2 relaxation in VASP, with the learned potential PET-MAD-S choosing the steps, 8 runs (54 to 58 atoms): 551 to 1,867 s each on 32 vCPUs (AMD EPYC, Intel Xeon).", "rev-vdW-DF2 relaxation in VASP, with the learned potential PET-MAD-S choosing the steps, 12 runs (16 to 31 atoms): 436 to 2,294 s each on 16 vCPUs (AMD EPYC, Intel Xeon).", "single points in VASP, in rev-vdW-DF2, optB88-vdW, BEEF-vdW, 2 runs (54 to 58 atoms): 1,606 to 1,811 s each on 32 vCPUs (AMD EPYC, Intel Xeon).", "single points in VASP, in r²SCAN+rVV10, 6 runs (16 to 58 atoms): 643 to 1,491 s each on 32 vCPUs (AMD EPYC, Intel Xeon).", "single points in VASP, in rev-vdW-DF2, with spin, 2 runs (54 to 58 atoms): 636 to 686 s each on 32 vCPUs (AMD EPYC, Intel Xeon).", "single points in VASP, in rev-vdW-DF2, optB88-vdW, BEEF-vdW, 6 runs (16 to 31 atoms): 394 to 882 s each on 16 vCPUs (AMD EPYC, Intel Xeon).", "search over packings with the learned potential PET-MAD-S and D3 (31 atoms): 99 s on 16 vCPUs (AMD EPYC).", "single points in VASP, in rev-vdW-DF2, with spin (31 atoms): 445 s on 16 vCPUs (AMD EPYC)."]}